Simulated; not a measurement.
{"material": "R-3m MoB₂(01-12) on Fm-3m HfO₂(111)", "family": "metals on semiconductors and insulators", "design": {"substrate": "HfO2 Fm-3m", "film": "MoB2", "fit": 1}, "method": "One abrupt interface between two stoichiometric slabs in vacuum, at 0 K, with the film strained to the substrate. Indices are on the axes of each space group's standard setting. Each crystal was relaxed beforehand in r²SCAN+rVV10 in VASP. The learned potential PET-MAD ranked its faces and endings, and with D3 chose the arrangement, and but for magnetic metals and some other magnets set the film's thinning and inner displacements and each slab's far face, which DFT holds as they are. r²SCAN+rVV10 in our DFT code (PAW, 480 eV, dipole correction) relaxed up to 6 Å on each side of the interface, and the same atoms of each slab alone, for up to three pairs of endings. The values are those of the pair with the highest work of separation less the cost of its two cuts, which is the potential's less what the bare slabs gain in DFT. Band edges are those of the unstrained bulk crystals in HSE06, plus any spin–orbit shift from r²SCAN in VASP, lined up by the atoms' potentials in each slab's middle, and followed to the interface along any field there.", "check_against_measurements": {"summary": "The barriers were compared with published measurements on 249 pairs, whatever face was measured and with a pair's two barriers related by its measured gap, and were 0.45 eV off for electrons and 0.53 for holes (root mean square), with the largest misses on wide gaps. Their differences between two substrates under one metal beat predicting none, though for electrons only narrowly without the gaps of over 5 eV, but those between two metals on one substrate didn't: they were 0.44 eV off against 0.38, though 70% of those measured at 0.2 eV or more had the right sign. The works were compared with those of 62 pairs, mostly from liquid drops on ceramics or glass and then raised by 28% (the median by which the solid metals' calculated surface energies exceed their liquids' measured surface tensions), and were 0.76 J/m² too high on average, most of all on nitrides, SiC and diamond, and their differences were worse than predicting none (1.04 against 0.54 J/m²). The dipole is unchecked. Where two metals' barriers were calculated to differ by 0.65 eV or more, the measured difference was typically a third of that, so a ranking of metals is the calculation's, and may not hold in real contacts. The 25 electron barriers that were calculated at 0.6 eV or less, with 1.5 eV or more for holes, were 0.5 eV too low on average. About a fifth of the library was added after this comparison: most of its magnets, ordered alloys and semimetals, every crystal of over 24 atoms, and those with Pr, Nd or a noble gas. Eleven electron barriers with those metals, seven of them Cr's, were then 0.77 eV off, or 0.43 without Cr on BN, which was 2.2 eV too low. Three more were stopped unfinished.", "properties": {"electron barrier": {"bar": "missed, with an error in a change of substrate of 0.63 eV, against a bar of 0.40 and 1.31 for predicting no change", "least_change_taken_as_resolved": "0.65 eV"}, "hole barrier": {"bar": "missed, with an error in a change of substrate of 0.80 eV, against a bar of 0.40 and 1.71 for predicting no change", "least_change_taken_as_resolved": "0.8 eV"}}, "failed": {"a barrier's change between two metals on one substrate": "an error of 0.44 eV, against a bar of 0.40 and 0.38 for predicting no change", "work of separation": "an error in a change of 1.04 J/m², against a bar of 0.45 and 0.54 for predicting no change"}}, "known_limit": "Against measurements of liquid metals on crystals with a gap, this method's works of separation did worse than predicting no change. They are those of ideal, clean faces, and can be many times the measured ones, above all on diamond, SiC and nitrides. Our DFT code often warns that a k-mesh, which is shifted off Γ, lacks the crystal's symmetry. For 107 bulk crystals with that warning, the HSE06 gaps were within 0.1 eV of VASP's. Its effect on the slabs is untested.", "warnings": ["Nothing tests how far the two crystals would react in time, or whether this interface could be grown. Other faces, endings or oxygen contents can give very different values."], "substrate": {"formula": "HfO2", "space_group": "Fm-3m", "lattice_lengths_A": [5.038, 5.038, 5.038], "face": "(111)", "cells_in_the_ending": 1, "outer_planes_before_relaxing": "O, Hf at 0.7 Å, O at 1.5 Å, O at 2.9 Å", "on_the_relaxed_bare_face": "each element's outermost atom lies at a depth of 0.0 Å for O and 0.8 Å for Hf", "hse06_gap_eV": 5.43, "r2scan_rvv10_gap_without_spin_orbit_coupling_eV": 4.29, "spin_orbit_coupling_included": true, "bare_ionisation_energy_eV": 7.87, "bare_electron_affinity_eV": 2.44}, "film": {"formula": "MoB2", "space_group": "R-3m", "lattice_lengths_A": [3.009, 3.009, 20.905], "face": "(01-12)", "cells_in_the_ending": 1, "outer_planes_before_relaxing": "Mo, B₂ at 0.5 Å, B₂ at 1.3 Å, Mo at 1.8 Å", "on_the_relaxed_bare_face": "each element's outermost atom lies at a depth of 0.0 Å for Mo and 0.2 Å for B", "note": "The lattice lengths are the unstrained crystal's, and the bare levels the strained film's.", "bare_work_function_eV": 4.23}, "fit": "2 cells of MoB₂(01-12) on 4 of HfO₂(111), with [2-1-10] along [1-21], in 44.0 Å² and 144 atoms; the film is strained by +2.5% and −0.8% in the plane and −0.2% along its normal", "values": {"electron_barrier_eV": 1.95, "hole_barrier_eV": 3.48, "work_of_separation_J_per_m2": 1.88, "shortest_distance_across_A": 1.48, "interface_dipole_eV": -0.15}, "standard_errors": {}, "definitions": {"electron_barrier_eV": "The substrate's conduction edge less the Fermi level.", "hole_barrier_eV": "The Fermi level less the substrate's valence edge.", "work_of_separation_J_per_m2": "The energy to part the interface into two relaxed slabs, with the film still strained.", "shortest_distance_across_A": "The shortest distance between an atom of the substrate and one of the film.", "interface_dipole_eV": "How far joining raises the film's levels against the substrate's, from where a common vacuum level puts them."}, "search": ["the learned potential PET-MAD, with D3's dispersion, relaxed 32 placings, and has a work of separation of 1.67 J/m² for this one", "HfO₂ ends, before relaxing and in one cell of its face, in O, Hf at 0.7 Å, O at 1.5 Å, O at 2.9 Å", "MoB₂ ends, before relaxing and in one cell of its face, in Mo, B₂ at 0.5 Å, B₂ at 1.3 Å, Mo at 1.8 Å"], "other_endings": [], "bonding": "shortest distance across 1.48 Å (B–O, the film's atom first); contacts within 1.17 times their covalent radii and 0.7 Å of both atoms' shortest: B–O 2.3 per nm² at 1.48 Å, Mo–O 4.5 per nm² at 2.10–2.21 Å, B–Hf 4.5 per nm² at 2.57–2.78 Å", "structure": {"cell_A": [[0.0, 6.17, 0.0], [-7.125, 0.0, 0.0], [0.0, 0.0, 46.08]], "symbols": "O Hf O O Hf O O Hf O O Hf O O Hf O O Hf O O Hf O O Hf O O Hf O O Hf O O Hf O O Hf O O Hf O O Hf O O Hf O O Hf O O Hf O O Hf O O Hf O O Hf O O Hf O O Hf O O Hf O O Hf O O Hf O O Hf O O Hf O O Hf O Mo B B B B Mo Mo B B B B Mo Mo B B B B Mo Mo B B B B Mo Mo B B B B Mo Mo B B B B Mo Mo B B B B Mo Mo B B B B Mo Mo B B B B Mo Mo B B B B Mo", "substrate_atoms": 84, "positions_from_the_learned_potential_A": [[-3.56, 2.06, 6.79], [-3.57, 6.16, 7.59], [-1.78, 1.03, 8.32], [-3.56, 6.17, 9.73], [-1.79, 1.03, 10.47], [-3.56, 2.06, 11.2], [-1.78, 1.03, 12.66], [-3.56, 2.06, 13.39], [-3.56, 0.0, 14.12], [-3.56, 2.06, 15.57], [-3.56, 0.0, 16.3], [-1.78, 1.03, 17.03], [-3.56, 0.0, 18.48], [-1.78, 1.03, 19.21], [-3.56, 2.06, 19.93], [-1.77, 1.01, 21.36], [-3.55, 2.07, 22.08], [-3.45, 0.16, 22.98], [-3.53, 2.27, 24.49], [-3.58, 0.05, 25.07], [-1.77, 0.99, 25.7], [-5.34, 5.14, 6.79], [-5.35, 3.08, 7.59], [-3.56, 4.11, 8.32], [-5.34, 3.08, 9.73], [-3.57, 4.11, 10.47], [-5.34, 5.14, 11.2], [-3.56, 4.11, 12.66], [-5.34, 5.14, 13.39], [-5.34, 3.09, 14.12], [-5.34, 5.14, 15.57], [-5.34, 3.09, 16.3], [-3.56, 4.11, 17.03], [-5.34, 3.09, 18.48], [-3.56, 4.11, 19.21], [-5.34, 5.14, 19.93], [-3.57, 4.19, 21.47], [-5.37, 5.13, 22.08], [-5.32, 3.02, 22.81], [-5.3, 5.16, 24.17], [-5.32, 3.18, 24.94], [-4.07, 4.44, 26.19], [-7.12, 2.06, 6.79], [-0.0, 6.16, 7.59], [-5.34, 1.03, 8.32], [-7.12, 6.17, 9.73], [-5.35, 1.03, 10.47], [-0.0, 2.06, 11.2], [-5.34, 1.03, 12.66], [0.0, 2.06, 13.39], [-0.0, 0.0, 14.12], [0.0, 2.06, 15.57], [-0.0, 0.0, 16.3], [-5.34, 1.03, 17.03], [-0.0, 0.0, 18.48], [-5.34, 1.03, 19.21], [0.0, 2.06, 19.93], [-5.36, 0.96, 21.44], [-0.0, 2.04, 22.08], [-0.14, 0.02, 22.99], [-7.08, 2.13, 24.3], [-0.05, 6.14, 25.09], [-5.39, 1.03, 25.73], [-1.78, 5.14, 6.79], [-1.78, 3.08, 7.59], [-7.12, 4.11, 8.32], [-1.78, 3.08, 9.73], [-0.01, 4.11, 10.47], [-1.78, 5.14, 11.2], [-0.0, 4.11, 12.66], [-1.78, 5.14, 13.39], [-1.78, 3.09, 14.12], [-1.78, 5.14, 15.57], [-1.78, 3.09, 16.3], [-0.0, 4.11, 17.03], [-1.78, 3.09, 18.48], [0.0, 4.11, 19.21], [-1.78, 5.14, 19.93], [-7.12, 4.14, 21.46], [-1.8, 5.18, 22.1], [-1.77, 3.02, 22.85], [-1.94, 4.96, 24.47], [-1.64, 2.98, 24.96], [-7.02, 4.19, 25.82], [-4.6, 5.89, 39.29], [-3.0, 1.26, 39.02], [-6.71, 5.89, 38.55], [-6.0, 1.26, 38.3], [-2.62, 5.89, 38.35], [-1.04, 1.26, 37.66], [-4.05, 1.26, 36.92], [-2.37, 5.89, 36.5], [-6.19, 1.26, 36.36], [-5.37, 5.89, 35.71], [-2.12, 1.26, 35.65], [-0.41, 5.89, 35.19], [-3.42, 5.88, 34.42], [-1.72, 1.26, 33.95], [-5.56, 5.9, 33.88], [-4.74, 4.34, 33.19], [-1.46, 5.89, 33.12], [-6.89, 1.27, 32.65], [-2.77, 4.35, 31.89], [-1.07, 5.89, 31.42], [-4.93, 1.27, 31.35], [-4.1, 5.89, 30.7], [-0.82, 4.35, 30.58], [-6.26, 5.89, 30.15], [-2.13, 5.89, 29.41], [-0.52, 1.26, 28.78], [-4.32, 5.88, 28.83], [-3.57, 4.34, 28.51], [-0.19, 5.89, 28.1], [-5.66, 1.25, 27.78], [-4.6, 2.8, 39.29], [-3.0, 4.35, 39.02], [-6.71, 2.8, 38.55], [-6.0, 4.35, 38.3], [-2.62, 2.8, 38.35], [-1.04, 4.35, 37.66], [-4.05, 4.35, 36.92], [-2.37, 2.8, 36.5], [-6.19, 4.35, 36.36], [-5.37, 2.8, 35.71], [-2.12, 4.35, 35.65], [-0.41, 2.81, 35.19], [-3.42, 2.8, 34.42], [-1.72, 4.35, 33.95], [-5.56, 2.81, 33.88], [-4.74, 1.25, 33.19], [-1.46, 2.81, 33.12], [-6.89, 4.35, 32.65], [-2.77, 1.26, 31.89], [-1.07, 2.81, 31.42], [-4.93, 4.35, 31.36], [-4.1, 2.81, 30.7], [-0.81, 1.26, 30.58], [-6.26, 2.82, 30.17], [-2.13, 2.81, 29.41], [-0.55, 4.35, 28.77], [-4.32, 2.81, 28.82], [-3.58, 1.26, 28.5], [-0.16, 2.8, 28.14], [-5.69, 4.35, 27.7]], "relaxed_positions_A": [[-3.56, 2.06, 6.79], [-3.57, 6.16, 7.59], [-1.78, 1.03, 8.32], [-3.56, 6.17, 9.73], [-1.79, 1.03, 10.47], [-3.56, 2.06, 11.2], [-1.78, 1.03, 12.66], [-3.56, 2.06, 13.39], [-3.56, 0.0, 14.12], [-3.56, 2.06, 15.57], [-3.56, 0.0, 16.3], [-1.78, 1.03, 17.03], [-3.56, 0.0, 18.48], [-1.78, 1.03, 19.21], [-3.56, 2.06, 19.93], [-1.74, 0.94, 21.32], [-3.53, 2.13, 22.09], [-3.38, 0.31, 23.02], [-3.45, 2.45, 24.59], [-3.61, 0.12, 25.06], [-1.91, 1.0, 25.76], [-5.34, 5.14, 6.79], [-5.35, 3.08, 7.59], [-3.56, 4.11, 8.32], [-5.34, 3.08, 9.73], [-3.57, 4.11, 10.47], [-5.34, 5.14, 11.2], [-3.56, 4.11, 12.66], [-5.34, 5.14, 13.39], [-5.34, 3.09, 14.12], [-5.34, 5.14, 15.57], [-5.34, 3.09, 16.3], [-3.56, 4.11, 17.03], [-5.34, 3.09, 18.48], [-3.56, 4.11, 19.21], [-5.34, 5.14, 19.93], [-3.63, 4.27, 21.48], [-5.39, 5.19, 22.11], [-5.37, 2.86, 22.83], [-4.95, 4.96, 24.09], [-5.36, 3.12, 24.9], [-4.0, 4.56, 26.46], [-7.12, 2.06, 6.79], [-0.0, 6.16, 7.59], [-5.34, 1.03, 8.32], [-7.12, 6.17, 9.73], [-5.35, 1.03, 10.47], [-0.0, 2.06, 11.2], [-5.34, 1.03, 12.66], [0.0, 2.06, 13.39], [0.0, 0.0, 14.12], [0.0, 2.06, 15.57], [0.0, 0.0, 16.3], [-5.34, 1.03, 17.03], [0.0, 0.0, 18.48], [-5.34, 1.03, 19.21], [0.0, 2.06, 19.93], [-5.36, 0.93, 21.36], [-0.07, 2.05, 22.11], [-0.06, 0.05, 23.05], [-7.31, 2.28, 24.36], [-0.23, 6.31, 25.14], [-5.46, 1.0, 25.45], [-1.78, 5.14, 6.79], [-1.78, 3.08, 7.59], [-7.12, 4.11, 8.32], [-1.78, 3.08, 9.73], [-0.01, 4.11, 10.47], [-1.78, 5.14, 11.2], [0.0, 4.11, 12.66], [-1.78, 5.14, 13.39], [-1.78, 3.09, 14.12], [-1.78, 5.14, 15.57], [-1.78, 3.09, 16.3], [0.0, 4.11, 17.03], [-1.78, 3.09, 18.48], [0.0, 4.11, 19.21], [-1.78, 5.14, 19.93], [-7.07, 4.2, 21.46], [-1.81, 5.14, 22.2], [-1.8, 3.07, 22.56], [-1.96, 4.93, 24.48], [-1.64, 3.09, 25.49], [-6.9, 4.39, 25.63], [-4.97, 6.02, 39.07], [-3.37, 1.4, 38.8], [-7.09, 6.02, 38.34], [-6.37, 1.4, 38.09], [-2.99, 6.02, 38.14], [-1.42, 1.4, 37.44], [-4.42, 1.4, 36.71], [-2.75, 6.02, 36.29], [-6.56, 1.4, 36.14], [-5.74, 6.02, 35.49], [-2.49, 1.4, 35.44], [-0.78, 6.03, 34.97], [-3.79, 6.02, 34.2], [-2.09, 1.4, 33.73], [-5.94, 6.03, 33.66], [-5.11, 4.47, 32.98], [-1.84, 6.02, 32.91], [-7.26, 1.4, 32.44], [-3.15, 4.48, 31.67], [-1.42, 6.03, 31.22], [-5.3, 1.4, 31.13], [-4.47, 6.02, 30.49], [-1.19, 4.48, 30.35], [-6.61, 6.0, 29.94], [-2.47, 6.03, 29.21], [-0.84, 1.39, 28.59], [-4.66, 6.0, 28.64], [-3.85, 4.5, 27.93], [-0.53, 6.03, 27.88], [-5.98, 1.38, 27.57], [-4.97, 2.94, 39.07], [-3.37, 4.48, 38.8], [-7.09, 2.94, 38.34], [-6.37, 4.48, 38.09], [-2.99, 2.94, 38.14], [-1.42, 4.48, 37.44], [-4.42, 4.48, 36.71], [-2.75, 2.94, 36.29], [-6.56, 4.48, 36.14], [-5.74, 2.94, 35.49], [-2.49, 4.48, 35.44], [-0.78, 2.94, 34.97], [-3.79, 2.93, 34.2], [-2.09, 4.48, 33.73], [-5.94, 2.94, 33.66], [-5.11, 1.39, 32.98], [-1.84, 2.94, 32.91], [-7.26, 4.49, 32.44], [-3.15, 1.4, 31.67], [-1.42, 2.94, 31.21], [-5.3, 4.49, 31.14], [-4.48, 2.95, 30.48], [-1.16, 1.4, 30.38], [-6.62, 2.98, 29.9], [-2.48, 2.94, 29.16], [-0.92, 4.49, 28.52], [-4.66, 2.97, 28.61], [-3.93, 1.39, 28.25], [-0.58, 2.92, 27.82], [-6.02, 4.48, 27.54]], "largest_force_eV_per_A": 0.015}, "run_times": ["structure search with the learned potential PET-MAD and D3 (144 atoms): 205 s on 16 vCPUs (Intel Xeon).", "r²SCAN+rVV10 potentials and edges of a bulk crystal in our DFT code (3 atoms): 7 s on 16 vCPUs (Intel Xeon).", "HSE06 band edges of a bulk crystal in our DFT code (3 atoms): 8 s on 16 vCPUs (Intel Xeon).", "r²SCAN+rVV10 relaxation of a slab in our DFT code, 4 runs (60 to 144 atoms): 44 to 1,044 s each on 16 vCPUs (AMD EPYC).", "r²SCAN+rVV10 single point of a slab in our DFT code, 3 runs (60 to 144 atoms): 41 to 456 s each on 16 vCPUs (AMD EPYC)."]}